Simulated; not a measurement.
{"material": "P-3m1 TiSe₂(0001) on P6₃/mmc MoSe₂(0001)", "family": "metals on semiconductors and insulators", "design": {"substrate": "MoSe2", "film": "TiSe2", "fit": 1}, "method": "One abrupt interface between two stoichiometric slabs in vacuum, at 0 K, with the film strained to the substrate. Indices are on the axes of each space group's standard setting. Each crystal was relaxed beforehand in r²SCAN+rVV10 in VASP. The learned potential PET-MAD ranked its faces and endings, and with D3 chose the arrangement, and but for magnetic metals and some other magnets set the film's thinning and inner displacements and each slab's far face, which DFT holds as they are. r²SCAN+rVV10 in our DFT code (PAW, 480 eV, dipole correction) relaxed up to 6 Å on each side of the interface, and the same atoms of each slab alone, for up to three pairs of endings. The values are those of the pair with the highest work of separation less the cost of its two cuts, which is the potential's less what the bare slabs gain in DFT. Band edges are those of the unstrained bulk crystals in HSE06, plus any spin–orbit shift from r²SCAN in VASP, lined up by the atoms' potentials in each slab's middle, and followed to the interface along any field there.", "check_against_measurements": {"summary": "The barriers were compared with published measurements on 249 pairs, whatever face was measured and with a pair's two barriers related by its measured gap, and were 0.45 eV off for electrons and 0.53 for holes (root mean square), with the largest misses on wide gaps. Their differences between two substrates under one metal beat predicting none, though for electrons only narrowly without the gaps of over 5 eV, but those between two metals on one substrate didn't: they were 0.44 eV off against 0.38, though 70% of those measured at 0.2 eV or more had the right sign. The works were compared with those of 62 pairs, mostly from liquid drops on ceramics or glass and then raised by 28% (the median by which the solid metals' calculated surface energies exceed their liquids' measured surface tensions), and were 0.76 J/m² too high on average, most of all on nitrides, SiC and diamond, and their differences were worse than predicting none (1.04 against 0.54 J/m²). The dipole is unchecked. Where two metals' barriers were calculated to differ by 0.65 eV or more, the measured difference was typically a third of that, so a ranking of metals is the calculation's, and may not hold in real contacts. The 25 electron barriers that were calculated at 0.6 eV or less, with 1.5 eV or more for holes, were 0.5 eV too low on average. About a fifth of the library was added after this comparison: most of its magnets, ordered alloys and semimetals, every crystal of over 24 atoms, and those with Pr, Nd or a noble gas. Eleven electron barriers with those metals, seven of them Cr's, were then 0.77 eV off, or 0.43 without Cr on BN, which was 2.2 eV too low. Three more were stopped unfinished.", "properties": {"electron barrier": {"bar": "missed, with an error in a change of substrate of 0.63 eV, against a bar of 0.40 and 1.31 for predicting no change", "least_change_taken_as_resolved": "0.65 eV"}, "hole barrier": {"bar": "missed, with an error in a change of substrate of 0.80 eV, against a bar of 0.40 and 1.71 for predicting no change", "least_change_taken_as_resolved": "0.8 eV"}}, "failed": {"a barrier's change between two metals on one substrate": "an error of 0.44 eV, against a bar of 0.40 and 0.38 for predicting no change", "work of separation": "an error in a change of 1.04 J/m², against a bar of 0.45 and 0.54 for predicting no change"}}, "known_limit": "Against measurements of liquid metals on crystals with a gap, this method's works of separation did worse than predicting no change. They are those of ideal, clean faces, and can be many times the measured ones, above all on diamond, SiC and nitrides.", "warnings": ["Nothing tests how far the two crystals would react in time, or whether this interface could be grown. Other faces, endings or oxygen contents can give very different values."], "caution": "Some of these results are doubtful; see the notes after them.", "substrate": {"formula": "MoSe2", "space_group": "P6_3/mmc", "lattice_lengths_A": [3.31, 3.31, 13.126], "face": "(0001)", "cells_in_the_ending": 1, "outer_planes_before_relaxing": "Se, Mo at 1.7 Å", "on_the_relaxed_bare_face": "each element's outermost atom lies at a depth of 0.0 Å for Se and 1.7 Å for Mo", "hse06_gap_eV": 1.4, "r2scan_rvv10_gap_without_spin_orbit_coupling_eV": 1.0, "spin_orbit_coupling_included": true, "bare_ionisation_energy_eV": 5.4, "bare_electron_affinity_eV": 4.0}, "film": {"formula": "TiSe2", "space_group": "P-3m1", "lattice_lengths_A": [3.546, 3.546, 6.074], "face": "(0001)", "cells_in_the_ending": 1, "outer_planes_before_relaxing": "Se, Ti at 1.5 Å", "on_the_relaxed_bare_face": "each element's outermost atom lies at a depth of 0.0 Å for Se and 1.6 Å for Ti", "note": "The lattice lengths are the unstrained crystal's, and the bare levels the strained film's.", "bare_work_function_eV": 5.42}, "fit": "12 cells of TiSe₂(0001) on 13 of MoSe₂(0001), with [01-10] along [7-5-20], in 123.3 Å² and 228 atoms; the film is strained by −2.9% and −2.9% in the plane and +2.2% along its normal", "values": {"electron_barrier_eV": 1.18, "hole_barrier_eV": 0.22, "work_of_separation_J_per_m2": 0.31, "shortest_distance_across_A": 3.47, "interface_dipole_eV": 0.24}, "standard_errors": {"electron_barrier_eV": 0.2, "hole_barrier_eV": 0.2, "interface_dipole_eV": 0.2}, "definitions": {"electron_barrier_eV": "The substrate's conduction edge less the Fermi level.", "hole_barrier_eV": "The Fermi level less the substrate's valence edge.", "work_of_separation_J_per_m2": "The energy to part the interface into two relaxed slabs, with the film still strained.", "shortest_distance_across_A": "The shortest distance between an atom of the substrate and one of the film.", "interface_dipole_eV": "How far joining raises the film's levels against the substrate's, from where a common vacuum level puts them.", "standard_errors": "Rough allowances for tied endings, a field in a slab, charge in r²SCAN's bands or a semimetal's gap on the k-mesh. They aren't statistical, and leave out the method's own error."}, "search": ["the learned potential PET-MAD, with D3's dispersion, relaxed 32 placings, and has a work of separation of 0.40 J/m² for this one", "MoSe₂ ends, before relaxing and in one cell of its face, in Se, Mo at 1.7 Å", "TiSe₂ ends, before relaxing and in one cell of its face, in Se, Ti at 1.5 Å"], "other_endings": [], "bonding": "shortest distance across 3.47 Å (Se–Se, the film's atom first); contacts within 1.17 times their covalent radii and 0.7 Å of both atoms' shortest: none", "structure": {"cell_A": [[-3.31, 11.466, 0.0], [-8.275, -8.6, 0.0], [0.0, 0.0, 50.4]], "symbols": "Se Mo Se Se Mo Se Se Mo Se Se Mo Se Se Mo Se Se Mo Se Se Mo Se Se Mo Se Se Mo Se Se Mo Se Se Mo Se Se Mo Se Se Mo Se Se Mo Se Se Mo Se Se Mo Se Se Mo Se Se Mo Se Se Mo Se Se Mo Se Se Mo Se Se Mo Se Se Mo Se Se Mo Se Se Mo Se Se Mo Se Se Mo Se Se Mo Se Se Mo Se Se Mo Se Se Mo Se Se Mo Se Se Mo Se Se Mo Se Se Mo Se Se Mo Se Se Mo Se Se Mo Se Se Mo Se Se Mo Se Se Mo Se Se Mo Se Se Mo Se Se Mo Se Se Mo Se Se Mo Se Se Mo Se Se Mo Se Se Mo Se Se Mo Se Se Mo Se Se Mo Se Se Ti Se Se Ti Se Se Ti Se Se Ti Se Se Ti Se Se Ti Se Se Ti Se Se Ti Se Se Ti Se Se Ti Se Se Ti Se Se Ti Se Se Ti Se Se Ti Se Se Ti Se Se Ti Se Se Ti Se Se Ti Se Se Ti Se Se Ti Se Se Ti Se Se Ti Se Se Ti Se Se Ti Se", "substrate_atoms": 156, "positions_from_the_learned_potential_A": [[-4.96, -4.78, 7.42], [-6.62, -3.82, 9.07], [-4.96, -4.78, 10.72], [-6.62, -3.82, 14.0], [-4.96, -4.78, 15.66], [-6.62, -3.82, 17.32], [-4.96, -4.78, 20.57], [-6.62, -3.82, 22.23], [-4.96, -4.78, 23.89], [-6.63, -3.81, 27.17], [-4.98, -4.77, 28.82], [-6.62, -3.81, 30.48], [-6.62, -1.91, 7.42], [-8.27, -0.96, 9.07], [-6.62, -1.91, 10.72], [-8.27, -0.96, 14.0], [-6.62, -1.91, 15.66], [-8.27, -0.96, 17.32], [-6.62, -1.91, 20.57], [-8.27, -0.96, 22.23], [-6.62, -1.91, 23.89], [-8.28, -0.96, 27.17], [-6.63, -1.9, 28.83], [-8.29, -0.95, 30.48], [-8.27, 0.96, 7.42], [-9.93, 1.91, 9.07], [-8.27, 0.95, 10.72], [-9.93, 1.91, 14.0], [-8.27, 0.96, 15.66], [-9.93, 1.91, 17.32], [-8.27, 0.96, 20.57], [-9.93, 1.91, 22.23], [-8.27, 0.96, 23.89], [-9.93, 1.91, 27.16], [-8.28, 0.95, 28.82], [-9.94, 1.9, 30.45], [-3.31, -1.91, 7.42], [-4.96, -0.96, 9.07], [-3.31, -1.91, 10.72], [-4.96, -0.96, 14.0], [-3.31, -1.91, 15.66], [-4.96, -0.96, 17.32], [-3.31, -1.91, 20.57], [-4.96, -0.96, 22.23], [-3.31, -1.91, 23.89], [-4.98, -0.94, 27.16], [-3.32, -1.9, 28.8], [-4.97, -0.93, 30.47], [-4.96, 0.96, 7.42], [-6.62, 1.91, 9.07], [-4.96, 0.95, 10.72], [-6.62, 1.91, 14.0], [-4.96, 0.96, 15.66], [-6.62, 1.91, 17.32], [-4.96, 0.96, 20.57], [-6.62, 1.91, 22.23], [-4.96, 0.96, 23.89], [-6.63, 1.92, 27.16], [-4.97, 0.97, 28.81], [-6.62, 1.92, 30.47], [-6.62, 3.82, 7.42], [-8.27, 4.78, 9.07], [-6.62, 3.82, 10.72], [-8.27, 4.78, 14.0], [-6.62, 3.82, 15.66], [-8.27, 4.78, 17.32], [-6.62, 3.82, 20.57], [-8.27, 4.78, 22.23], [-6.62, 3.82, 23.89], [-8.28, 4.79, 27.16], [-6.63, 3.83, 28.82], [-8.28, 4.78, 30.47], [-1.65, 0.96, 7.42], [-3.31, 1.91, 9.07], [-1.65, 0.95, 10.72], [-3.31, 1.91, 14.0], [-1.66, 0.96, 15.66], [-3.31, 1.91, 17.32], [-1.66, 0.96, 20.57], [-3.31, 1.91, 22.23], [-1.66, 0.96, 23.89], [-3.32, 1.93, 27.16], [-1.66, 0.97, 28.8], [-3.3, 1.92, 30.46], [-3.31, 3.82, 7.42], [-4.96, 4.78, 9.07], [-3.31, 3.82, 10.72], [-4.96, 4.78, 14.0], [-3.31, 3.82, 15.66], [-4.96, 4.78, 17.32], [-3.31, 3.82, 20.57], [-4.96, 4.78, 22.23], [-3.31, 3.82, 23.89], [-4.97, 4.78, 27.16], [-3.32, 3.83, 28.82], [-4.98, 4.79, 30.47], [-4.96, 6.69, 7.42], [-6.62, 7.64, 9.07], [-4.96, 6.69, 10.72], [-6.62, 7.64, 14.0], [-4.96, 6.69, 15.66], [-6.62, 7.64, 17.32], [-4.96, 6.69, 20.57], [-6.62, 7.64, 22.23], [-4.96, 6.69, 23.89], [-6.64, 7.65, 27.16], [-4.98, 6.69, 28.81], [-6.63, 7.66, 30.46], [-9.93, 3.82, 7.42], [-8.27, -6.69, 9.07], [-9.93, 3.82, 10.72], [-8.27, -6.69, 14.0], [-9.93, 3.82, 15.66], [-8.27, -6.69, 17.32], [-9.93, 3.82, 20.57], [-8.27, -6.69, 22.23], [-9.93, 3.82, 23.89], [-8.27, -6.67, 27.16], [-9.93, 3.82, 28.81], [-8.27, -6.69, 30.46], [-8.27, -4.78, 7.42], [-1.65, 4.78, 9.07], [-8.27, -4.78, 10.72], [-1.66, 4.78, 14.0], [-8.27, -4.78, 15.66], [-1.66, 4.78, 17.32], [-8.27, -4.78, 20.57], [-1.66, 4.78, 22.23], [-8.27, -4.78, 23.89], [-1.66, 4.78, 27.17], [-8.28, -4.77, 28.83], [-1.66, 4.78, 30.48], [-9.93, -1.91, 7.42], [-3.31, 7.64, 9.07], [-9.93, -1.91, 10.72], [-3.31, 7.64, 14.0], [-9.93, -1.91, 15.66], [-3.31, 7.64, 17.32], [-9.93, -1.91, 20.57], [-3.31, 7.64, 22.23], [-9.93, -1.91, 23.89], [-3.32, 7.64, 27.16], [-9.94, -1.91, 28.82], [-3.34, 7.65, 30.46], [-3.31, 9.55, 7.42], [-1.65, -0.96, 9.07], [-3.31, 9.55, 10.72], [-1.66, -0.96, 14.0], [-3.31, 9.56, 15.66], [-1.66, -0.96, 17.32], [-3.31, 9.56, 20.57], [-1.66, -0.96, 22.23], [-3.31, 9.56, 23.89], [-1.66, -0.95, 27.15], [-3.32, 9.56, 28.8], [-1.66, -0.94, 30.44], [-3.93, 6.51, 42.98], [-4.49, 8.41, 41.43], [-2.55, 7.95, 39.87], [-3.92, 6.51, 36.92], [-4.47, 8.41, 35.38], [-2.54, 7.96, 33.81], [-8.07, 2.21, 42.98], [-8.62, 4.11, 41.43], [-6.69, 3.65, 39.87], [-8.06, 2.22, 36.92], [-8.61, 4.13, 35.36], [-6.69, 3.65, 33.8], [-4.76, 3.17, 42.98], [-5.31, 5.07, 41.43], [-3.38, 4.6, 39.87], [-4.76, 3.17, 36.92], [-5.3, 5.07, 35.36], [-3.38, 4.6, 33.8], [-1.45, 4.12, 42.98], [-2.0, 6.02, 41.43], [-8.35, -3.04, 39.87], [-1.45, 4.13, 36.91], [-1.99, 6.03, 35.35], [-8.35, -3.04, 33.78], [-8.9, -1.13, 42.98], [-9.45, 0.77, 41.43], [-7.52, 0.3, 39.87], [-8.89, -1.13, 36.91], [-9.44, 0.79, 35.37], [-7.52, 0.31, 33.8], [-5.59, -0.18, 42.98], [-6.14, 1.72, 41.43], [-4.21, 1.26, 39.87], [-5.6, -0.18, 36.92], [-6.14, 1.73, 35.36], [-4.21, 1.25, 33.81], [-2.28, 0.78, 42.98], [-2.83, 2.68, 41.43], [-0.9, 2.21, 39.87], [-2.28, 0.78, 36.93], [-2.83, 2.69, 35.37], [-0.91, 2.21, 33.81], [-6.41, -3.52, 42.98], [-6.97, -1.62, 41.43], [-5.04, -2.09, 39.87], [-6.41, -3.52, 36.91], [-6.96, -1.61, 35.35], [-5.03, -2.1, 33.8], [-3.1, -2.56, 42.98], [-3.66, -0.66, 41.43], [-1.73, -1.13, 39.87], [-3.1, -2.57, 36.93], [-3.65, -0.66, 35.38], [-1.73, -1.14, 33.84], [-3.1, 9.86, 42.98], [-0.35, 0.29, 41.43], [-10.0, 2.69, 39.87], [-3.1, 9.86, 36.93], [-0.35, 0.3, 35.38], [-10.01, 2.71, 33.82], [-7.24, -6.86, 42.98], [-7.8, -4.96, 41.43], [-5.86, -5.43, 39.87], [-7.24, -6.85, 36.92], [-7.79, -4.96, 35.35], [-5.86, -5.43, 33.79], [-7.24, 5.56, 42.98], [-4.49, -4.01, 41.43], [-5.86, 6.99, 39.87], [-7.24, 5.56, 36.92], [-4.48, -4.01, 35.36], [-5.84, 6.99, 33.81]], "relaxed_positions_A": [[-4.96, -4.78, 7.42], [-6.62, -3.82, 9.07], [-4.96, -4.78, 10.72], [-6.62, -3.82, 14.0], [-4.96, -4.78, 15.66], [-6.62, -3.82, 17.32], [-4.96, -4.78, 20.57], [-6.62, -3.82, 22.23], [-4.96, -4.78, 23.89], [-6.62, -3.82, 27.12], [-4.97, -4.77, 28.77], [-6.62, -3.82, 30.43], [-6.62, -1.91, 7.42], [-8.27, -0.96, 9.07], [-6.62, -1.91, 10.72], [-8.27, -0.96, 14.0], [-6.62, -1.91, 15.66], [-8.27, -0.96, 17.32], [-6.62, -1.91, 20.57], [-8.27, -0.96, 22.23], [-6.62, -1.91, 23.89], [-8.28, -0.96, 27.12], [-6.62, -1.91, 28.78], [-8.28, -0.95, 30.43], [-8.27, 0.96, 7.42], [-9.93, 1.91, 9.07], [-8.27, 0.95, 10.72], [-9.93, 1.91, 14.0], [-8.27, 0.96, 15.66], [-9.93, 1.91, 17.32], [-8.27, 0.96, 20.57], [-9.93, 1.91, 22.23], [-8.27, 0.96, 23.89], [-9.93, 1.91, 27.11], [-8.27, 0.95, 28.77], [-9.93, 1.9, 30.41], [-3.31, -1.91, 7.42], [-4.96, -0.96, 9.07], [-3.31, -1.91, 10.72], [-4.96, -0.96, 14.0], [-3.31, -1.91, 15.66], [-4.96, -0.96, 17.32], [-3.31, -1.91, 20.57], [-4.96, -0.96, 22.23], [-3.31, -1.91, 23.89], [-4.97, -0.95, 27.11], [-3.32, -1.9, 28.76], [-4.96, -0.94, 30.42], [-4.96, 0.96, 7.42], [-6.62, 1.91, 9.07], [-4.96, 0.95, 10.72], [-6.62, 1.91, 14.0], [-4.96, 0.96, 15.66], [-6.62, 1.91, 17.32], [-4.96, 0.96, 20.57], [-6.62, 1.91, 22.23], [-4.96, 0.96, 23.89], [-6.62, 1.91, 27.11], [-4.96, 0.97, 28.77], [-6.62, 1.91, 30.43], [-6.62, 3.82, 7.42], [-8.27, 4.78, 9.07], [-6.62, 3.82, 10.72], [-8.27, 4.78, 14.0], [-6.62, 3.82, 15.66], [-8.27, 4.78, 17.32], [-6.62, 3.82, 20.57], [-8.27, 4.78, 22.23], [-6.62, 3.82, 23.89], [-8.27, 4.78, 27.11], [-6.62, 3.82, 28.77], [-8.28, 4.77, 30.43], [-1.65, 0.96, 7.42], [-3.31, 1.91, 9.07], [-1.65, 0.95, 10.72], [-3.31, 1.91, 14.0], [-1.66, 0.96, 15.66], [-3.31, 1.91, 17.32], [-1.66, 0.96, 20.57], [-3.31, 1.91, 22.23], [-1.66, 0.96, 23.89], [-3.31, 1.92, 27.11], [-1.65, 0.97, 28.76], [-3.3, 1.92, 30.42], [-3.31, 3.82, 7.42], [-4.96, 4.78, 9.07], [-3.31, 3.82, 10.72], [-4.96, 4.78, 14.0], [-3.31, 3.82, 15.66], [-4.96, 4.78, 17.32], [-3.31, 3.82, 20.57], [-4.96, 4.78, 22.23], [-3.31, 3.82, 23.89], [-4.97, 4.78, 27.11], [-3.31, 3.83, 28.77], [-4.97, 4.78, 30.43], [-4.96, 6.69, 7.42], [-6.62, 7.64, 9.07], [-4.96, 6.69, 10.72], [-6.62, 7.64, 14.0], [-4.96, 6.69, 15.66], [-6.62, 7.64, 17.32], [-4.96, 6.69, 20.57], [-6.62, 7.64, 22.23], [-4.96, 6.69, 23.89], [-6.63, 7.65, 27.11], [-4.98, 6.69, 28.76], [-6.63, 7.66, 30.42], [-9.93, 3.82, 7.42], [-8.27, -6.69, 9.07], [-9.93, 3.82, 10.72], [-8.27, -6.69, 14.0], [-9.93, 3.82, 15.66], [-8.27, -6.69, 17.32], [-9.93, 3.82, 20.57], [-8.27, -6.69, 22.23], [-9.93, 3.82, 23.89], [-8.27, -6.68, 27.11], [-9.93, 3.82, 28.76], [-8.27, -6.69, 30.42], [-8.27, -4.78, 7.42], [-1.65, 4.78, 9.07], [-8.27, -4.78, 10.72], [-1.66, 4.78, 14.0], [-8.27, -4.78, 15.66], [-1.66, 4.78, 17.32], [-8.27, -4.78, 20.57], [-1.66, 4.78, 22.23], [-8.27, -4.78, 23.89], [-1.65, 4.78, 27.12], [-8.27, -4.77, 28.78], [-1.66, 4.78, 30.43], [-9.93, -1.91, 7.42], [-3.31, 7.64, 9.07], [-9.93, -1.91, 10.72], [-3.31, 7.64, 14.0], [-9.93, -1.91, 15.66], [-3.31, 7.64, 17.32], [-9.93, -1.91, 20.57], [-3.31, 7.64, 22.23], [-9.93, -1.91, 23.89], [-3.32, 7.64, 27.11], [-9.94, -1.91, 28.77], [-3.33, 7.65, 30.41], [-3.31, 9.55, 7.42], [-1.65, -0.96, 9.07], [-3.31, 9.55, 10.72], [-1.66, -0.96, 14.0], [-3.31, 9.56, 15.66], [-1.66, -0.96, 17.32], [-3.31, 9.56, 20.57], [-1.66, -0.96, 22.23], [-3.31, 9.56, 23.89], [-1.66, -0.95, 27.1], [-3.31, 9.55, 28.75], [-1.65, -0.95, 30.4], [-3.93, 6.52, 43.06], [-4.49, 8.42, 41.5], [-2.56, 7.95, 39.95], [-3.94, 6.51, 36.96], [-4.49, 8.41, 35.41], [-2.55, 7.96, 33.84], [-8.07, 2.22, 43.06], [-8.63, 4.12, 41.5], [-6.69, 3.65, 39.95], [-8.07, 2.22, 36.96], [-8.6, 4.14, 35.4], [-6.7, 3.66, 33.83], [-4.76, 3.17, 43.06], [-5.32, 5.07, 41.5], [-3.38, 4.61, 39.95], [-4.76, 3.17, 36.96], [-5.31, 5.09, 35.4], [-3.39, 4.6, 33.83], [-1.45, 4.13, 43.06], [-2.01, 6.03, 41.5], [-8.35, -3.04, 39.95], [-1.45, 4.13, 36.95], [-1.98, 6.04, 35.38], [-8.36, -3.03, 33.81], [-8.9, -1.13, 43.06], [-9.45, 0.77, 41.5], [-7.52, 0.31, 39.95], [-8.9, -1.14, 36.95], [-9.47, 0.79, 35.4], [-7.51, 0.32, 33.82], [-5.59, -0.17, 43.06], [-6.14, 1.73, 41.5], [-4.21, 1.26, 39.95], [-5.61, -0.17, 36.95], [-6.15, 1.72, 35.4], [-4.22, 1.26, 33.84], [-2.28, 0.78, 43.06], [-2.83, 2.68, 41.5], [-0.9, 2.22, 39.95], [-2.29, 0.78, 36.96], [-2.85, 2.7, 35.4], [-0.91, 2.21, 33.84], [-6.42, -3.52, 43.06], [-6.97, -1.62, 41.5], [-5.04, -2.08, 39.95], [-6.42, -3.51, 36.94], [-6.96, -1.6, 35.37], [-5.04, -2.1, 33.83], [-3.11, -2.56, 43.06], [-3.66, -0.66, 41.5], [-1.73, -1.13, 39.95], [-3.11, -2.56, 36.96], [-3.64, -0.65, 35.4], [-1.73, -1.13, 33.86], [-3.11, 9.86, 43.06], [-0.35, 0.3, 41.5], [-10.0, 2.7, 39.95], [-3.1, 9.86, 36.97], [-0.35, 0.31, 35.41], [-10.01, 2.7, 33.85], [-7.24, -6.86, 43.06], [-7.8, -4.96, 41.5], [-5.87, -5.43, 39.95], [-7.25, -6.85, 36.96], [-7.81, -4.96, 35.38], [-5.86, -5.42, 33.82], [-7.24, 5.56, 43.06], [-4.49, -4.0, 41.5], [-5.87, 7.0, 39.95], [-7.25, 5.56, 36.96], [-4.5, -3.99, 35.39], [-5.84, 6.99, 33.84]], "largest_force_eV_per_A": 0.066}, "notes_on_the_results": {"warnings": ["The Fermi level has reached r²SCAN's own valence band, whose carriers hold it back, so the barriers are less sure. The edges are read just behind the relaxed atoms.", "TiSe₂ has few states at its Fermi level, which its faces, strain or doping can therefore move, and it's calculated without spin–orbit coupling."]}, "run_times": ["structure search with the learned potential PET-MAD and D3 (228 atoms): 168 s on 16 vCPUs (Intel Xeon).", "r²SCAN+rVV10 potentials and edges of a bulk crystal in our DFT code (6 atoms): 5 s on 16 vCPUs (AMD EPYC).", "HSE06 band edges of a bulk crystal in our DFT code (6 atoms): 9 s on 16 vCPUs (AMD EPYC).", "r²SCAN+rVV10 relaxation of a slab in our DFT code, 3 runs (72 to 228 atoms): 83 to 1,223 s each on 16 vCPUs (AMD EPYC, Intel Xeon).", "r²SCAN+rVV10 single point of a slab in our DFT code, 2 runs (156 to 228 atoms): 296 to 638 s each on 60 vCPUs (AMD EPYC, Intel Xeon).", "r²SCAN+rVV10 single point of a slab in our DFT code (72 atoms): 130 s on 16 vCPUs (AMD EPYC)."]}